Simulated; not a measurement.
{"series": "On a face-centred cubic metal's (111) face with an adatom, a metal atom takes 2 Cl and then 1 N₂H₄", "what_changes": "the metal", "about": "These values are gathered from the members' own records, and the series may have further members that aren't given here. A pair of members is compared in the methods that have both. The methods disagree on it if two put it in opposite orders, each by more than any stated margin, and it's otherwise too close to tell if one is within that margin. Signs are counted likewise. A percentage is null where the mean size is within the margin. Agreement between methods doesn't show that they're right.", "quantities": [{"quantity": "the energy to take up the last ligand, in eV", "methods_and_checks": ["A model of a step in thermal atomic layer etching. Materials and reagents are varied systematically, so this pair needn't be a known or workable etch. Each value is the energy of its equation's right side less the left, so a large positive one is a very unfavourable step. What isn't in square brackets is a gas. Each gas is the one written molecule, though some would condense or form dimers, as those of Al and Ga do strongly. Plane-wave PAW DFT, with no zero-point terms. Learned potentials proposed the structures, r²SCAN+rVV10 converged them, and any other method is a single point on those. RPBE has no dispersion term, so can put a state that dispersion binds, as it does a large adsorbed molecule, far too high. This sort of step hasn't been checked against measurements on surfaces."], "members": [{"member": "Cu", "note": "[Cu with 2 Cl] + N₂H₄ → [Cu with 2 Cl and 1 N₂H₄].", "r²SCAN+rVV10": -1.33, "rev-vdW-DF2": -1.09, "RPBE": -0.22}, {"member": "Ni", "note": "[Ni with 2 Cl] + N₂H₄ → [Ni with 2 Cl and 1 N₂H₄].", "r²SCAN+rVV10": -1.74, "rev-vdW-DF2": -1.46, "RPBE": -0.52}], "agreement": {"margin": 0.03, "rev-vdW-DF2 against r²SCAN+rVV10": {"on_each_member's_sign": {"agree": 2, "disagree": 0}, "on_each_pair's_order": {"agree": 1, "disagree": 0}, "mean_difference": 0.26, "mean_absolute_difference_as_percent_of_the_mean_size": 16.9, "mean_absolute_difference_in_changes_between_members_as_percent_of_their_mean_size": 9.8}, "RPBE against r²SCAN+rVV10": {"on_each_member's_sign": {"agree": 2, "disagree": 0}, "on_each_pair's_order": {"agree": 1, "disagree": 0}, "mean_difference": 1.17, "mean_absolute_difference_as_percent_of_the_mean_size": 75.9, "mean_absolute_difference_in_changes_between_members_as_percent_of_their_mean_size": 26.8}}}, {"quantity": "the energy for the atom to leave with its ligands, in eV", "methods_and_checks": ["A model of a step in thermal atomic layer etching. Materials and reagents are varied systematically, so this pair needn't be a known or workable etch. Each value is the energy of its equation's right side less the left, so a large positive one is a very unfavourable step. What isn't in square brackets is a gas. Each gas is the one written molecule, though some would condense or form dimers, as those of Al and Ga do strongly. Plane-wave PAW DFT, with no zero-point terms. Learned potentials proposed the structures, r²SCAN+rVV10 converged them, and any other method is a single point on those. RPBE has no dispersion term, so can put a state that dispersion binds, as it does a large adsorbed molecule, far too high. This sort of step hasn't been checked against measurements on surfaces."], "members": [{"member": "Cu", "note": "[Cu with 2 Cl and 1 N₂H₄] → [flat surface] + CuCl₂(N₂H₄).", "r²SCAN+rVV10": 3.27, "rev-vdW-DF2": 2.81, "RPBE": 1.15}, {"member": "Ni", "note": "[Ni with 2 Cl and 1 N₂H₄] → [flat surface] + NiCl₂(N₂H₄).", "r²SCAN+rVV10": 3.66, "rev-vdW-DF2": 3.49, "RPBE": 1.59}], "agreement": {"margin": 0.03, "all methods but RPBE": {"on_each_member's_sign": {"agree": 2, "disagree": 0}, "on_each_pair's_order": {"agree": 1, "disagree": 0}}, "all methods": {"on_each_member's_sign": {"agree": 2, "disagree": 0}, "on_each_pair's_order": {"agree": 1, "disagree": 0}}, "rev-vdW-DF2 against r²SCAN+rVV10": {"on_each_member's_sign": {"agree": 2, "disagree": 0}, "on_each_pair's_order": {"agree": 1, "disagree": 0}, "mean_difference": -0.315, "mean_absolute_difference_as_percent_of_the_mean_size": 9.1, "mean_absolute_difference_in_changes_between_members_as_percent_of_their_mean_size": 74.4}, "RPBE against r²SCAN+rVV10": {"on_each_member's_sign": {"agree": 2, "disagree": 0}, "on_each_pair's_order": {"agree": 1, "disagree": 0}, "mean_difference": -2.1, "mean_absolute_difference_as_percent_of_the_mean_size": 60.5, "mean_absolute_difference_in_changes_between_members_as_percent_of_their_mean_size": 12.8}}}, {"quantity": "the energy of the whole removal from this site, in eV", "methods_and_checks": ["A model of a step in thermal atomic layer etching. Materials and reagents are varied systematically, so this pair needn't be a known or workable etch. Each value is the energy of its equation's right side less the left, so a large positive one is a very unfavourable step. What isn't in square brackets is a gas. Each gas is the one written molecule, though some would condense or form dimers, as those of Al and Ga do strongly. Plane-wave PAW DFT, with no zero-point terms. Learned potentials proposed the structures, r²SCAN+rVV10 converged them, and any other method is a single point on those. RPBE has no dispersion term, so can put a state that dispersion binds, as it does a large adsorbed molecule, far too high. This sort of step hasn't been checked against measurements on surfaces."], "members": [{"member": "Cu", "note": "[surface] + 2 HCl + N₂H₄ → [flat surface] + CuCl₂(N₂H₄) + H₂.", "r²SCAN+rVV10": -0.99, "rev-vdW-DF2": -0.73, "RPBE": -0.71}, {"member": "Ni", "note": "[surface] + 2 HCl + N₂H₄ → [flat surface] + NiCl₂(N₂H₄) + H₂.", "r²SCAN+rVV10": -1.63, "rev-vdW-DF2": -0.87, "RPBE": -0.95}], "agreement": {"margin": 0.03, "all methods but RPBE": {"on_each_member's_sign": {"agree": 2, "disagree": 0}, "on_each_pair's_order": {"agree": 1, "disagree": 0}}, "all methods": {"on_each_member's_sign": {"agree": 2, "disagree": 0}, "on_each_pair's_order": {"agree": 1, "disagree": 0}}, "rev-vdW-DF2 against r²SCAN+rVV10": {"on_each_member's_sign": {"agree": 2, "disagree": 0}, "on_each_pair's_order": {"agree": 1, "disagree": 0}, "mean_difference": 0.51, "mean_absolute_difference_as_percent_of_the_mean_size": 38.9, "mean_absolute_difference_in_changes_between_members_as_percent_of_their_mean_size": 78.1}, "RPBE against r²SCAN+rVV10": {"on_each_member's_sign": {"agree": 2, "disagree": 0}, "on_each_pair's_order": {"agree": 1, "disagree": 0}, "mean_difference": 0.48, "mean_absolute_difference_as_percent_of_the_mean_size": 36.6, "mean_absolute_difference_in_changes_between_members_as_percent_of_their_mean_size": 62.5}}}, {"quantity": "the energy of the whole removal from the bulk crystal, in eV", "methods_and_checks": ["A model of a step in thermal atomic layer etching. Materials and reagents are varied systematically, so this pair needn't be a known or workable etch. Each value is the energy of its equation's right side less the left, so a large positive one is a very unfavourable step. What isn't in square brackets is a gas. Each gas is the one written molecule, though some would condense or form dimers, as those of Al and Ga do strongly. Plane-wave PAW DFT, with no zero-point terms. Learned potentials proposed the structures, r²SCAN+rVV10 converged them, and any other method is a single point on those. RPBE has no dispersion term, so can put a state that dispersion binds, as it does a large adsorbed molecule, far too high. This sort of step hasn't been checked against measurements on surfaces."], "members": [{"member": "Cu", "note": "[Cu's share of the crystal] + 2 HCl + N₂H₄ → CuCl₂(N₂H₄) + H₂.", "r²SCAN+rVV10": -0.02, "rev-vdW-DF2": 0.09, "RPBE": 0.01}, {"member": "Ni", "note": "[Ni's share of the crystal] + 2 HCl + N₂H₄ → NiCl₂(N₂H₄) + H₂.", "r²SCAN+rVV10": -0.33, "rev-vdW-DF2": 0.27, "RPBE": 0.04}], "agreement": {"margin": 0.03, "all methods but RPBE": {"on_each_member's_sign": {"agree": 0, "disagree": 1, "too_close_to_tell": 1}, "on_each_pair's_order": {"agree": 0, "disagree": 1}}, "all methods": {"on_each_member's_sign": {"agree": 0, "disagree": 1, "too_close_to_tell": 1}, "on_each_pair's_order": {"agree": 0, "disagree": 1}}, "rev-vdW-DF2 against r²SCAN+rVV10": {"on_each_member's_sign": {"agree": 0, "disagree": 1, "too_close_to_tell": 1}, "on_each_pair's_order": {"agree": 0, "disagree": 1}, "mean_difference": 0.355, "mean_absolute_difference_as_percent_of_the_mean_size": 202.9, "mean_absolute_difference_in_changes_between_members_as_percent_of_their_mean_size": 158.1}, "RPBE against r²SCAN+rVV10": {"on_each_member's_sign": {"agree": 0, "disagree": 1, "too_close_to_tell": 1}, "on_each_pair's_order": {"agree": 0, "disagree": 0, "too_close_to_tell": 1}, "mean_difference": 0.2, "mean_absolute_difference_as_percent_of_the_mean_size": 114.3, "mean_absolute_difference_in_changes_between_members_as_percent_of_their_mean_size": 109.7}}}]}